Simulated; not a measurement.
{"formula": "Ga4Se3", "space_group": "Pnnm", "property": "effective masses", "method": {"name": "r²SCAN without spin–orbit coupling or phonons, as the bare bands' conductivity masses, averaged over each edge's carriers at 300 K", "program": "The DFT code and BoltzTraP2 26.3.1", "known_error": "In our tests against HSE06 with spin–orbit coupling, r²SCAN's mean masses were 8% off for the electrons of 12 semiconductors and 13% off for the holes of nine, which were mostly too light."}, "notes": ["A carrier's mass is the harmonic mean over directions.", "The distance to the next band is the least at one k-point, among the states within 0.1 eV of the edge."], "structure": {"cell": {"a": 11.469, "b": 14.888, "c": 3.829}, "sites": [["Ga", "4g", 0.0429, 0.1982, 0], ["Ga", "4g", 0.1144, 0.4342, 0], ["Ga", "4g", 0.149, 0.056, 0], ["Ga", "4g", 0.1441, 0.7175, 0], ["Se", "4g", 0.3491, 0.4528, 0], ["Se", "4g", 0.3573, 0.1103, 0], ["Se", "4g", 0.3455, 0.7787, 0]], "relaxed_in": "r²SCAN", "starting_structure": "a guess, made by putting other elements into another crystal's structure, and relaxing or resizing it with learned potentials"}, "values": {"electron_mass_mₑ": 0.22, "electron_masses_by_direction_mₑ": {"along a": 0.18, "along c": 0.22, "along b": 0.26}, "electron_density_of_states_mass_mₑ": 0.23, "effective_density_of_conduction_states_at_300_K_per_cm3": 2.8e+18, "conduction_bottom_at": "Γ", "distance_to_the_next_conduction_band_eV": 0.25, "hole_mass_mₑ": 0.44, "hole_masses_by_direction_mₑ": {"along b": 0.21, "along c": 0.87, "along a": 1.2}, "hole_density_of_states_mass_mₑ": 0.74, "effective_density_of_valence_states_at_300_K_per_cm3": 1.6e+19, "valence_top_at": "Γ", "distance_to_the_next_valence_band_eV": 0.15}, "ground_state": {"method": "r²SCAN", "program": "dft", "energy_above_hull_meV_per_atom": 110, "magnetic_order": "none"}, "notes_on_the_results": {"notes": ["The remaining notes are on the crystal's structure and ground state.", "At its size, the gap in r²SCAN is typically 20 to 40% too narrow, by our tests, and can be under half the real one."]}, "run_times": {"this_property": ["r²SCAN single point with band energies, 7 runs (28 atoms, 48 k-points): from 17 s (bands at 1 k-point) to 1.9 min (bands at 320 k-points) on 16 vCPUs (AMD EPYC), summing to 8.3 min.", "BoltzTraP2, band interpolation and Boltzmann transport (28 atoms, 9 bands, 618 irreducible k-points): 7 s on 4 vCPUs (Intel Xeon).", "Together these used 2.2 vCPU-hours."]}}